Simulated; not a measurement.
{"series": "The slip by 1/6[1 1 -2] on (1 1 1), in the glide set in zinc-blende AlAs, by normal strain", "what_changes": "the normal strain", "about": "These values are gathered from the members' own records, and the series may have further members that aren't given here. A pair of members is compared in the methods that have both. The methods disagree on it if two put it in opposite orders, each by more than any stated margin, and it's otherwise too close to tell if one is within that margin. Signs are counted likewise. A percentage is null where the mean size is within the margin. Agreement between methods doesn't show that they're right.", "quantities": [{"quantity": "the highest energy on the straight path, in mJ/m²", "methods_and_checks": [{"for": ["−3% of normal strain", "+3% of normal strain"], "about": "r²SCAN relaxed a member in the DFT code, with plane waves and PAW, and any other functional is a single point on that structure, scaled to its own volume but for HSE06 and TASK. The strain lies along the normal, with the plane's lattice held. Every functional's energy is at r²SCAN's constant normal stress, and counts the work done against that, which is most of the strain's effect, so their agreement on it says little. The energy of slip hasn't been checked against measurements. The effect of strain or of carriers hasn't been checked against measurements."}, {"for": ["none"], "about": "r²SCAN relaxed a member in the DFT code, with plane waves and PAW, and any other functional is a single point on that structure, scaled to its own volume but for HSE06 and TASK. The energy of slip hasn't been checked against measurements."}], "members": [{"member": "−3% of normal strain", "r2SCAN": 1463.0, "HSE06": 1478.0, "PBEsol": 1423.0, "LDA": 1464.0}, {"member": "none", "r2SCAN": 1344.0, "HSE06": 1358.0, "PBEsol": 1297.0, "LDA": 1338.0}, {"member": "+3% of normal strain", "r2SCAN": 1245.0, "HSE06": 1258.0, "PBEsol": 1193.0, "LDA": 1232.0}], "agreement": {"margin": 5.0, "all methods": {"on_each_member's_sign": {"agree": 3, "disagree": 0}, "on_each_pair's_order": {"agree": 3, "disagree": 0}}, "HSE06 against r2SCAN": {"on_each_member's_sign": {"agree": 3, "disagree": 0}, "on_each_pair's_order": {"agree": 3, "disagree": 0}, "mean_difference": 14.0, "mean_absolute_difference_as_percent_of_the_mean_size": 1.0, "mean_absolute_difference_in_changes_between_members_as_percent_of_their_mean_size": 0.9}, "PBEsol against r2SCAN": {"on_each_member's_sign": {"agree": 3, "disagree": 0}, "on_each_pair's_order": {"agree": 3, "disagree": 0}, "mean_difference": -46.3, "mean_absolute_difference_as_percent_of_the_mean_size": 3.4, "mean_absolute_difference_in_changes_between_members_as_percent_of_their_mean_size": 5.5}, "LDA against r2SCAN": {"on_each_member's_sign": {"agree": 3, "disagree": 0}, "on_each_pair's_order": {"agree": 3, "disagree": 0}, "mean_difference": -6.0, "mean_absolute_difference_as_percent_of_the_mean_size": 0.5, "mean_absolute_difference_in_changes_between_members_as_percent_of_their_mean_size": 6.4}}}]}